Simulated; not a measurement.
{"formula": "LaMn10Si2", "space_group": "C2", "property": "plasma frequency and Fermi velocity", "method": {"name": "r²SCAN", "program": "The DFT code and BoltzTraP2 26.3.1", "known_error": "In our tests on 28 metals, its plasma frequencies missed the measured ones by 13% in the median and were mostly too high, most of all in the magnets Fe and FeSn, at 1.7 and 2.6 times the measured."}, "notes": ["BoltzTraP2 interpolated the bands from 1459 irreducible k-points. The sums over the Fermi surface are at 300 K, without spin–orbit coupling. The plasma frequency is Drude's, unscreened. All electrons are taken to have one mean free path λ, which isn't calculated. Correlations that make electrons heavier are left out.", "These are the figures of the magnetic order that is given, and can change much with that order.", "The remaining notes are on the crystal's structure and ground state.", "A non-collinear magnetic order, of which none was calculated, may be lower.", "r²SCAN can give a metal moments that are too large, or that the real one lacks, and can choose the wrong order.", "r²SCAN's large moments on Mn made several metals' volumes over 5% too large in our tests."], "caution": "The crystal's structure or ground state is in some doubt; see the notes after the results.", "structure": {"cell": {"a": 12.542, "b": 5.006, "c": 8.722, "beta": 134.04}, "sites": [["La", "2a", 0, 0, 0], ["Mn", "4c", 0.0006, 0.9935, 0.6431], ["Mn", "4c", 0.0035, 0.517, 0.2166], ["Mn", "4c", 0.1386, 0.5329, 0.6402], ["Mn", "4c", 0.2385, 0.2521, 0.9881], ["Mn", "4c", 0.2433, 0.2771, 0.4951], ["Si", "4c", 0.2319, 0.5209, 0.2335]], "relaxed_in": "r²SCAN", "starting_structure": "a guess, made by putting other elements into a structure that a learned potential had relaxed, and scaling its cell"}, "values": {"plasma_frequency_eV": 1.49, "rms_fermi_velocity_1e5_m_per_s": 1.29, "resistivity_times_mean_free_path_1e-16_ohm_m2": 31.8, "lowest_plasma_frequency_eV": 1.21, "highest_plasma_frequency_eV": 1.7, "resistivity_times_mean_free_path_along_best_axis_1e-16_ohm_m2": 25.1, "resistivity_times_mean_free_path_along_worst_axis_1e-16_ohm_m2": 45.0}, "ground_state": {"method": "r²SCAN", "program": "dft", "energy_above_hull_meV_per_atom": 89, "magnetic_order": "antiferromagnetic"}, "notes_on_the_results": {"notes": ["The plasma frequency is 1.70 eV along b, 1.52 along a and 1.21 normal to the ab plane, with a root mean square of 1.49. On their own k-mesh, these sums have 0.77 states per eV and atom at the Fermi level.", "The resistivity times λ is 25.1 × 10⁻¹⁶ Ω m² along b, 31.1 at 3° from a and 45.0 at 3° from the normal to the ab plane, with a harmonic mean of 31.8.", "The remaining notes are on the crystal's structure and ground state.", "The crystal's relaxation began in space group Immm with 13 atoms in the primitive cell, and didn't keep that symmetry.", "Against the structure on which the magnetic orders were first compared, the lowest one's relaxation strains the crystal by up to 1.4% and shifts atoms by up to 0.12 Å."]}, "run_times": {"this_property": ["r²SCAN single point with band energies, 8 runs (13 atoms, 500 k-points, spin-polarised): from 1.8 min (bands at 184 k-points) to 3.0 min (bands at 320 k-points) on 16 vCPUs, summing to 18 min.", "BoltzTraP2, band interpolation and Boltzmann transport, 3 runs (13 atoms, 14 bands): from 5 s (184 irreducible k-points) to 10 s (1,459 irreducible k-points) on 4 vCPUs (AMD EPYC), summing to 20 s.", "Together these used 5.0 vCPU-hours."]}}